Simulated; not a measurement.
{"formula": "RaBiO3", "space_group": "C2/m", "property": "orbital make-up of the electronic states", "method": {"name": "r²SCAN, with Löwdin's projections of the states", "program": "our DFT code", "known_error": "In our tests on 61 crystals, our DFT code and VASP agreed within 0.05 eV on a centre and 1 point on a share nine times in ten, but another choice of orbitals often changes a share by 10 to 60% of itself, and typically moves a centre by 0.1 eV, or by 0.3 for an early metal's d and 0.7 for a metal's p."}, "notes": ["Our DFT code projects the states on free atoms' orbitals, made orthogonal by Löwdin's method, and our own script averages over energy, so counts and shares are approximate.", "A shell's centre is the mean energy of the middle 80% of its filled states, over all its element's atoms, and its marks are the means around their 10% and 90% points. Its count includes its share of the bonds, so a formally empty shell has one too.", "What a shell has below the lowest energy that is counted, as in the 2s bands of N, O and F, is left out, so its count can be short.", "Energies are from the valence-band top, and states are counted down to −12 eV, or −17 for Bi 6s. A shell may have gaps between its marks, so its centre is a mean and needn't be a level. Weight in a distant band can pull a mark far out, and the centre too.", "The shares of the highest filled and the lowest empty state are means over any states that are degenerate with them. Those within 0.3 eV can differ, since a flatter band nearby can outweigh that state.", "The rest of the states lies in shells that aren't named, such as most elements' outer s, or in no orbital, as between the atoms. Most metals' empty p shells aren't projected on, so their neighbours' counts and shares take in part of that weight.", "The empty d shell of Ra is projected on for the shares, and not for the counts.", "The d shell of Ra is wide enough to take in part of the neighbours' states, so its weight in the filled states can be too high.", "These states are calculated without spin–orbit coupling, which would split Bi 6p, and could mix or swap the make-up of the band edges.", "The remaining notes are on the crystal's structure and ground state.", "Nearly all the compounds of Ra from which the hull is built are copies of like elements' compounds, so a missing competing phase is likelier than usual."], "caution": "The crystal's structure or ground state is in some doubt; see the notes after the results.", "values": {"filled_shells": {"Bi 6s": {"electrons_per_atom": 1.4, "centre_eV": -9.01, "lower_mark_eV": -11.3, "upper_mark_eV": -1.5}, "Bi 6p": {"electrons_per_atom": 1.2, "centre_eV": -4.82, "lower_mark_eV": -7.7, "upper_mark_eV": -2.8}, "O 2p": {"electrons_per_atom": 5.1, "centre_eV": -2.86, "lower_mark_eV": -6.0, "upper_mark_eV": -1.8}}, "shares_within_0.3_eV_of_the_valence_band_top_percent": {"O 2p": 72, "Bi 6s": 21, "Bi 6p": 2, "the rest": 4}, "shares_within_0.3_eV_of_the_conduction_band_bottom_percent": {"O 2p": 43, "Bi 6s": 26, "Bi 6p": 21, "Ra 6d": 1, "the rest": 9}, "shares_of_the_highest_filled_state_percent": {"O 2p": 73, "Bi 6s": 21, "Bi 6p": 2, "the rest": 4}, "shares_of_the_lowest_empty_state_percent": {"O 2p": 40, "Bi 6s": 26, "Bi 6p": 23, "Ra 6d": 1, "the rest": 10}}, "structure": {"cell": {"a": 10.784, "b": 6.224, "c": 6.249, "beta": 125.35}, "sites": [["Ra", "4i", 0.2497, 0, 0.7484], ["Bi", "2a", 0, 0, 0], ["Bi", "2d", 0, 0.5, 0.5], ["O", "4i", 0.2593, 0, 0.2203], ["O", "8j", 0.0203, 0.2585, 0.2801]], "relaxed_in": "r²SCAN", "starting_structure": "a guess, made by putting other elements into another crystal's structure, with its cell estimated from like compounds, by learned potentials and a fit to DFT's volumes"}, "ground_state": {"method": "r²SCAN", "program": "our DFT code", "energy_above_hull_meV_per_atom": 0, "magnetic_order": "none"}, "notes_on_the_results": {"notes": ["The remaining notes are on the crystal's structure and ground state.", "In r²SCAN, a gap as narrow as this crystal's is often half the real one, or less."]}, "run_times": {"this_property": ["Our DFT code, r²SCAN single point with density of states, 2 runs (10 atoms, 7×7×7 k-mesh, 13×13×13 k-mesh for the density of states): 64 to 76 s each on 16 vCPUs (Intel Xeon).", "Of these, the runs added for the analysis of the shells (methods run: r²SCAN) used 20 vCPU-minutes.", "Of these, the runs added for the analysis of the band edges (methods run: r²SCAN) used 17 vCPU-minutes.", "A calculation may also rest on runs that weren't added for it."]}}